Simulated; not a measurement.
{"material": "Pnnm FeAs₂(101) on Fd-3m ZnGa₂O₄(100)", "family": "junctions of semiconductors and insulators", "design": {"substrate": "ZnGa2O4", "film": "FeAs2", "fit": 1}, "method": "One abrupt interface between two stoichiometric slabs in vacuum, at 0 K, with the film strained to the substrate. Indices are on the axes of each space group's standard setting. Each crystal was relaxed beforehand in r²SCAN+rVV10 in VASP. The learned potential PET-MAD ranked its faces and endings, and with D3 chose the arrangement, and but for magnetic metals and some other magnets set the film's thinning and inner displacements and each slab's far face, which DFT holds as they are. r²SCAN+rVV10 in our DFT code (PAW, 480 eV, dipole correction) relaxed up to 6 Å on each side of the interface, and the same atoms of each slab alone, for up to three pairs of endings. The values are those of the pair with the highest work of separation less the cost of its two cuts, which is the potential's less what the bare slabs gain in DFT. Band edges are those of the unstrained bulk crystals in HSE06, plus any spin–orbit shift from r²SCAN in VASP, lined up by the atoms' potentials in each slab's middle, and followed to the interface along any field there.", "check_against_measurements": {"summary": "The valence offsets were compared with published measurements on 103 pairs, whatever face was measured, and the conduction offsets on 40, many of them derived from measured gaps. They were 0.91 and 0.93 eV off (root mean square). Half of the valence offsets were within 0.38 eV, but 19 missed by over 1 eV, and the worst by 3.9 eV. Sorted afterwards, those with a face that is said to be made neutral by a partly filled plane, or with a warning of a field, did no better than predicting no change, and those with a gap of over 6 eV were about 1.2 eV off. The work and the dipole are unchecked. About a fifth of the library was added after this comparison: most of its magnets, ordered alloys and semimetals, every crystal of over 24 atoms, and those with Pr, Nd or a noble gas.", "properties": {"valence offset": {"bar": "missed, with a mean error in a change of 0.92 eV, against a bar of 0.35 and 1.76 for predicting no change", "least_change_taken_as_resolved": "0.95 eV"}, "conduction offset": {"bar": "missed, with a mean error in a change of 0.70 eV, against a bar of 0.35 and 1.42 for predicting no change", "least_change_taken_as_resolved": "0.95 eV"}}}, "known_limit": "Our DFT code often warns that a k-mesh, which is shifted off Γ, lacks the crystal's symmetry. For 107 bulk crystals with that warning, the HSE06 gaps were within 0.1 eV of VASP's. Its effect on the slabs is untested.", "warnings": ["FeAs₂ is taken to have no magnetic order, and so has no spin here, whether or not r²SCAN would give it a moment.", "Nothing tests how far the two crystals would react in time, or whether this interface could be grown. Other faces, endings or oxygen contents can give very different values."], "caution": "Some of these results are doubtful; see the notes after them.", "substrate": {"formula": "ZnGa2O4", "space_group": "Fd-3m", "lattice_lengths_A": [8.322, 8.322, 8.322], "face": "(100)", "cells_in_the_ending": 1, "outer_planes_before_relaxing": "GaO₂, Zn at 1.1 Å, Ga₂O₄ at 2.2 Å (the cut goes through a plane of Ga₂O₄, and leaves it partly filled, with GaO₂)", "on_the_relaxed_bare_face": "each element's outermost atom lies at a depth of 0.0 Å for O, 0.4 Å for Ga and 1.0 Å for Zn", "hse06_gap_eV": 4.42, "r2scan_rvv10_gap_without_spin_orbit_coupling_eV": 3.2, "spin_orbit_coupling_included": true, "bare_ionisation_energy_eV": 9.75, "bare_electron_affinity_eV": 5.33}, "film": {"formula": "FeAs2", "space_group": "Pnnm", "lattice_lengths_A": [5.241, 5.952, 2.864], "face": "(101)", "cells_in_the_ending": 1, "outer_planes_before_relaxing": "As₂, Fe₂ at 0.4 Å, As₂ at 0.9 Å, As₂ at 2.5 Å", "on_the_relaxed_bare_face": "each element's outermost atom lies at a depth of 0.0 Å for As and 0.5 Å for Fe", "note": "The lattice lengths are the unstrained crystal's, and the bare levels the strained film's.", "hse06_gap_eV": 1.32, "r2scan_rvv10_gap_without_spin_orbit_coupling_eV": 0.52, "spin_orbit_coupling_included": true, "bare_ionisation_energy_eV": 5.38, "bare_electron_affinity_eV": 4.05}, "fit": "1 cell of FeAs₂(101) on 1 of ZnGa₂O₄(100), with [010] along [011], in 34.6 Å² and 117 atoms; the film is strained by −1.1% and −1.5% in the plane and +0.4% along its normal", "values": {"valence_offset_eV": 3.82, "conduction_offset_eV": 0.73, "work_of_separation_J_per_m2": 1.73, "shortest_distance_across_A": 1.88, "interface_dipole_eV": -0.55, "alignment": "staggered (type II), with the lower conduction edge in ZnGa₂O₄ and the higher valence edge in FeAs₂"}, "standard_errors": {"work_of_separation_J_per_m2": 0.03, "valence_offset_eV": 0.48, "conduction_offset_eV": 0.48, "interface_dipole_eV": 0.22, "shortest_distance_across_A": 0.06}, "definitions": {"valence_offset_eV": "The film's valence edge less the substrate's.", "conduction_offset_eV": "The film's conduction edge less the substrate's.", "work_of_separation_J_per_m2": "The energy to part the interface into two relaxed slabs, with the film still strained.", "shortest_distance_across_A": "The shortest distance between an atom of the substrate and one of the film.", "interface_dipole_eV": "How far joining raises the film's levels against the substrate's, from where a common vacuum level puts them.", "standard_errors": "Rough allowances for tied endings, a field in a slab, charge in r²SCAN's bands or a semimetal's gap on the k-mesh. They aren't statistical, and leave out the method's own error."}, "search": ["the learned potential PET-MAD, with D3's dispersion, relaxed 56 placings of 2 pairs of endings, and has a work of separation of 1.76 J/m² for this one", "ZnGa₂O₄ ends, before relaxing and in one cell of its face, in GaO₂, Zn at 1.1 Å, Ga₂O₄ at 2.2 Å (the cut goes through a plane of Ga₂O₄, and leaves it partly filled, with GaO₂)", "FeAs₂ ends, before relaxing and in one cell of its face, in As₂, Fe₂ at 0.4 Å, As₂ at 0.9 Å, As₂ at 2.5 Å"], "other_endings": ["in the same DFT with ZnGa₂O₄ ending in another arrangement of the same planes, which ranks 0.05 J/m² behind: valence offset +2.96 eV, conduction offset −0.14 eV, dipole −0.72 eV and work of separation 1.66 J/m², with a bare ionisation energy of 9.05 eV for ZnGa₂O₄ and Fe–O nearest across (its joined cell's furthest atom, of Ga, moved 0.77 Å; less sure, for next to no gap in the joined cell and states deep in a bare slab's gap)", "another pair of endings ties with the first, in this ranking or in the potential's alone, so its values could have come first"], "bonding": "shortest distance across 1.88 Å (As–O, the film's atom first); contacts within 1.17 times their covalent radii and 0.7 Å of both atoms' shortest: As–O 2.9 per nm² at 1.88 Å, Fe–O 2.9 per nm² at 2.02 Å, Fe–Ga 2.9 per nm² at 2.48 Å, As–Ga 2.9 per nm² at 2.63 Å", "structure": {"cell_A": [[5.885, 0.0, 0.0], [0.0, 5.885, 0.0], [0.0, 0.0, 56.0]], "symbols": "O O Ga Zn O O Ga Ga O O Zn O O Ga Ga O O Zn O O Ga Ga O O Zn O O Ga Ga O O Zn O O Ga Ga O O Zn O O Ga Ga O O Zn O O Ga Ga O O Zn O O Ga Ga O O Zn Ga O O As As Fe Fe As As As As Fe Fe As As As As Fe Fe As As As As Fe Fe As As As As Fe Fe As As As As Fe Fe As As As As Fe Fe As As As As Fe Fe As As As As Fe Fe As As", "substrate_atoms": 63, "positions_from_the_learned_potential_A": [[4.22, 3.88, 7.3], [1.43, 2.68, 7.28], [5.84, 3.44, 7.65], [2.92, 3.0, 8.34], [5.83, 1.24, 9.44], [0.06, 4.54, 9.39], [4.43, 5.83, 9.59], [1.42, 0.06, 9.64], [2.9, 4.62, 9.65], [2.95, 1.31, 9.57], [0.01, 2.87, 10.57], [1.61, 0.03, 11.58], [4.27, 5.87, 11.55], [2.96, 1.48, 11.6], [2.93, 4.42, 11.62], [4.28, 2.95, 11.7], [1.61, 2.94, 11.7], [5.87, 0.0, 12.69], [2.94, 4.28, 13.6], [2.94, 1.61, 13.6], [1.47, 2.94, 13.69], [4.41, 2.94, 13.69], [-0.0, 1.61, 13.79], [-0.0, 4.28, 13.79], [2.94, -0.0, 14.73], [4.55, 2.94, 15.68], [1.34, 2.94, 15.68], [-0.0, 4.41, 15.77], [-0.0, 1.47, 15.77], [1.34, -0.0, 15.87], [4.55, -0.0, 15.87], [2.94, 2.94, 16.81], [-0.0, 1.34, 17.76], [-0.0, 4.55, 17.76], [4.41, -0.0, 17.85], [1.47, -0.0, 17.85], [2.94, 4.55, 17.95], [2.94, 1.34, 17.95], [0.0, 2.94, 18.89], [1.61, -0.0, 19.84], [4.28, -0.0, 19.84], [2.94, 1.47, 19.93], [2.94, 4.41, 19.93], [4.28, 2.94, 20.03], [1.61, 2.94, 20.03], [0.0, 0.0, 20.92], [2.94, 4.28, 21.96], [2.94, 1.61, 21.96], [1.48, 2.93, 21.99], [4.41, 2.95, 21.98], [0.01, 1.61, 22.07], [0.02, 4.27, 22.05], [2.99, 0.01, 23.12], [4.57, 2.96, 24.0], [1.25, 2.94, 24.05], [5.87, 4.45, 23.97], [5.82, 1.43, 23.99], [1.33, 0.03, 24.32], [4.65, 5.86, 24.13], [2.93, 3.03, 25.1], [1.79, 0.14, 26.23], [2.66, 4.38, 26.39], [3.27, 1.36, 26.06], [1.27, 2.14, 48.71], [2.5, 5.08, 48.72], [3.3, 3.01, 48.27], [0.47, 0.07, 48.27], [5.47, 3.85, 48.12], [4.19, 0.91, 48.12], [1.22, 0.77, 46.25], [2.54, 3.72, 46.26], [3.37, 1.57, 45.81], [0.4, 4.51, 45.81], [5.47, 2.41, 45.4], [4.18, 5.35, 45.4], [1.22, 5.29, 43.77], [2.55, 2.36, 43.77], [3.35, 0.21, 43.32], [0.41, 3.15, 43.31], [5.49, 1.02, 42.86], [4.17, 3.96, 42.86], [1.22, 3.94, 41.24], [2.55, 1.0, 41.24], [3.35, 4.75, 40.79], [0.41, 1.8, 40.79], [5.49, 5.55, 40.34], [4.17, 2.61, 40.33], [1.22, 2.58, 38.72], [2.55, 5.54, 38.72], [3.35, 3.39, 38.27], [0.41, 0.45, 38.27], [5.49, 4.2, 37.81], [4.17, 1.26, 37.81], [1.22, 1.23, 36.19], [2.55, 4.18, 36.2], [3.35, 2.04, 35.74], [0.41, 4.98, 35.74], [5.49, 2.85, 35.29], [4.17, 5.79, 35.28], [1.22, 5.76, 33.67], [2.55, 2.83, 33.67], [3.35, 0.69, 33.22], [0.41, 3.63, 33.22], [5.49, 1.5, 32.76], [4.17, 4.44, 32.76], [1.22, 4.39, 31.15], [2.54, 1.5, 31.16], [3.35, 5.22, 30.74], [0.4, 2.29, 30.69], [5.5, 0.14, 30.25], [4.15, 3.1, 30.22], [1.22, 2.98, 28.48], [2.56, 0.17, 28.76], [3.36, 3.93, 28.18], [0.42, 0.86, 28.17], [5.48, 4.68, 27.82], [4.15, 1.73, 27.66]], "relaxed_positions_A": [[4.22, 3.88, 7.3], [1.43, 2.68, 7.28], [5.84, 3.44, 7.65], [2.92, 3.0, 8.34], [5.83, 1.24, 9.44], [0.06, 4.54, 9.39], [4.43, 5.83, 9.59], [1.42, 0.06, 9.64], [2.9, 4.62, 9.65], [2.95, 1.31, 9.57], [0.01, 2.87, 10.57], [1.61, 0.03, 11.58], [4.27, 5.87, 11.55], [2.96, 1.48, 11.6], [2.93, 4.42, 11.62], [4.28, 2.95, 11.7], [1.61, 2.94, 11.7], [5.87, 0.0, 12.69], [2.94, 4.28, 13.6], [2.94, 1.61, 13.6], [1.47, 2.94, 13.69], [4.41, 2.94, 13.69], [0.0, 1.61, 13.79], [0.0, 4.28, 13.79], [2.94, 0.0, 14.73], [4.55, 2.94, 15.68], [1.34, 2.94, 15.68], [0.0, 4.41, 15.77], [0.0, 1.47, 15.77], [1.34, 0.0, 15.87], [4.55, 0.0, 15.87], [2.94, 2.94, 16.81], [0.0, 1.34, 17.76], [0.0, 4.55, 17.76], [4.41, 0.0, 17.85], [1.47, 0.0, 17.85], [2.94, 4.55, 17.95], [2.94, 1.34, 17.95], [0.0, 2.94, 18.89], [1.61, 0.0, 19.84], [4.28, 0.0, 19.84], [2.94, 1.47, 19.93], [2.94, 4.41, 19.93], [4.28, 2.94, 20.03], [1.61, 2.94, 20.03], [-0.0, 0.01, 20.95], [2.94, 4.28, 21.94], [2.94, 1.6, 21.94], [1.48, 2.93, 22.01], [4.41, 2.95, 22.0], [0.0, 1.62, 22.07], [0.03, 4.27, 22.04], [2.98, 0.0, 23.14], [4.58, 2.97, 24.0], [1.26, 2.94, 24.02], [5.88, 4.46, 23.96], [5.82, 1.44, 24.02], [1.32, 0.03, 24.29], [4.66, 5.85, 24.08], [2.92, 3.02, 25.13], [1.8, 0.15, 26.24], [2.6, 4.37, 26.37], [3.3, 1.35, 26.03], [1.28, 2.17, 48.73], [2.51, 5.11, 48.73], [3.31, 3.03, 48.29], [0.48, 0.09, 48.28], [5.48, 3.87, 48.13], [4.2, 0.93, 48.14], [1.23, 0.79, 46.27], [2.55, 3.74, 46.27], [3.38, 1.59, 45.83], [0.41, 4.53, 45.82], [5.48, 2.43, 45.42], [4.19, 5.38, 45.42], [1.23, 5.31, 43.78], [2.56, 2.38, 43.78], [3.36, 0.24, 43.33], [0.42, 3.18, 43.33], [5.5, 1.05, 42.88], [4.18, 3.99, 42.87], [1.23, 3.96, 41.26], [2.56, 1.03, 41.26], [3.36, 4.77, 40.81], [0.42, 1.82, 40.81], [5.5, 5.58, 40.35], [4.18, 2.63, 40.35], [1.23, 2.61, 38.73], [2.56, 5.56, 38.74], [3.36, 3.42, 38.28], [0.42, 0.47, 38.28], [5.5, 4.22, 37.83], [4.18, 1.28, 37.82], [1.23, 1.25, 36.21], [2.56, 4.21, 36.21], [3.36, 2.06, 35.76], [0.42, 5.0, 35.76], [5.5, 2.87, 35.3], [4.18, 5.81, 35.3], [1.23, 5.78, 33.69], [2.56, 2.85, 33.69], [3.36, 0.71, 33.23], [0.42, 3.65, 33.23], [5.5, 1.52, 32.78], [4.18, 4.46, 32.77], [1.23, 4.4, 31.15], [2.54, 1.5, 31.17], [3.36, 5.22, 30.74], [0.4, 2.29, 30.69], [5.5, 0.15, 30.27], [4.16, 3.1, 30.23], [1.23, 3.0, 28.49], [2.58, 0.17, 28.75], [3.37, 3.95, 28.19], [0.43, 0.88, 28.17], [5.46, 4.72, 27.84], [4.15, 1.75, 27.66]], "largest_force_eV_per_A": 0.046}, "notes_on_the_results": {"warnings": ["ZnGa₂O₄'s bare levels, and so the dipole, are those of its partly filled plane, and may be far from a real surface's. So may the line-up, where the crystals hardly bond.", "Alone, the slab of FeAs₂ has states deep in its gap, as a face that isn't fully reconstructed does. Its bare levels, the dipole and the work may therefore be far from a real surface's, and so may the line-up where the crystals hardly bond.", "In r²SCAN's narrower gaps the two crystals' bands overlap, so charge that passes between them may make the offsets too small."]}, "run_times": ["structure search with the learned potential PET-MAD and D3 (117 atoms): 437 s on 16 vCPUs (AMD EPYC).", "r²SCAN+rVV10 potentials and edges of a bulk crystal in our DFT code, 2 runs (6 to 14 atoms): 4 to 11 s each on 16 vCPUs (AMD EPYC).", "HSE06 band edges of a bulk crystal in our DFT code, 2 runs (6 to 14 atoms): 8 to 18 s each on 16 vCPUs (AMD EPYC, Intel Xeon).", "r²SCAN+rVV10 relaxation of a slab in our DFT code, 5 runs (54 to 117 atoms): 80 to 1,347 s each on 16 vCPUs (Intel Xeon).", "r²SCAN+rVV10 single point of a slab in our DFT code, 5 runs (54 to 117 atoms): 41 to 188 s each on 16 vCPUs (Intel Xeon)."]}